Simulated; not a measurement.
{"series": "Selective deposition: Hf(NO₃)₄ [tetrakis(nitrato)hafnium] on a layer of SiMe₃(NMe₂) [(dimethylamino)trimethylsilane] on each surface", "what_changes": "the surface", "about": "These values are gathered from the members' own records, and the series may have further members that aren't given here. A pair of members is compared in the methods that have both. The methods disagree on it if two put it in opposite orders, each by more than any stated margin, and it's otherwise too close to tell if one is within that margin. Signs are counted likewise. A percentage is null where the mean size is within the margin. Agreement between methods doesn't show that they're right.", "quantities": [{"quantity": "the whole precursor's adsorption energy on the full layer, in eV", "methods_and_checks": ["Plane-wave PAW DFT on slabs in the DFT code. Learned potentials proposed the structures, r²SCAN+rVV10 converged them, and any other method is a single point on those. Energies have no zero-point terms. Each member has the fastest of its searched reactions, by transition-state theory at 250 °C and 10 Pa, so the sort can change along the series. A product can fall back until its by-product leaves, or until a further step uses it up, which is assumed to take a second. An H atom that splits off an arriving molecule on a metal is assumed not to return. The layer is one packing in a small periodic cell, on an ideal slab, and a missing molecule repeats in every cell. A real layer has a range of gaps, and boundaries and dirt, and can spread aside to make room. A co-reactant can also change it, as by hydrolysing a silane's remaining ligands. So these numbers don't say whether a real film grows. No barrier in a layer has been checked against a measurement. Forty cases on layers were searched again, from another seed and with twice the effort. In r²SCAN+rVV10, 76 bound states moved by 0.06 eV on average (5% of the binding), and three were lower by 0.2 to 0.9 eV. 126 reactions' tops moved by 0.15 eV (13% of their mean distance from the gas's level): 12 were lower by 0.2 to 1.3 eV, and 14 higher by 0.2 to 1.0. So the fastest rate at 250 °C moved over a hundredfold on 17 of 75 faces. Both searches share their potentials and their rules for sites, and can miss the same path. These are calculated steps on ideal slabs, and no forecast of whether or where a film grows, even where the methods agree. A rule that we built on such steps called 22 of 50 published cases of selective deposition rightly (44%), where always saying “no selectivity” gets 25."], "members": [{"member": "amorphous HfO₂ with 6.7 OH per nm²", "note": "It binds more strongly beyond a barrier to its entry.", "r²SCAN+rVV10": -0.67, "rev-vdW-DF2": -0.56, "optB88-vdW": -0.86, "HSE06-D3(BJ)": -0.69}, {"member": "amorphous SiO₂ with 4.1 OH per nm²", "r²SCAN+rVV10": -0.72, "rev-vdW-DF2": -0.57, "optB88-vdW": -0.93, "HSE06-D3(BJ)": -0.65, "ωB97M-V": -0.79}, {"member": "bare Ru(0001)", "note": "It's held by a transfer of charge, with no bond, and so this depends on its coverage.", "r²SCAN+rVV10": -0.89, "rev-vdW-DF2": -0.83, "optB88-vdW": -1.08}, {"member": "bare W(110)", "note": "It's held by a transfer of charge, with no bond, and so this depends on its coverage.", "r²SCAN+rVV10": -1.11, "rev-vdW-DF2": -1.06, "optB88-vdW": -1.38}], "agreement": {"margin": 0.1, "all methods": {"on_each_member's_sign": {"agree": 4, "disagree": 0}, "on_each_pair's_order": {"agree": 5, "disagree": 0, "too_close_to_tell": 1}}, "rev-vdW-DF2 against r²SCAN+rVV10": {"on_each_member's_sign": {"agree": 4, "disagree": 0}, "on_each_pair's_order": {"agree": 5, "disagree": 0, "too_close_to_tell": 1}, "mean_difference": 0.0925, "mean_absolute_difference_as_percent_of_the_mean_size": 10.9, "mean_absolute_difference_in_changes_between_members_as_percent_of_their_mean_size": 23.5}, "optB88-vdW against r²SCAN+rVV10": {"on_each_member's_sign": {"agree": 4, "disagree": 0}, "on_each_pair's_order": {"agree": 5, "disagree": 0, "too_close_to_tell": 1}, "mean_difference": -0.215, "mean_absolute_difference_as_percent_of_the_mean_size": 25.4, "mean_absolute_difference_in_changes_between_members_as_percent_of_their_mean_size": 17.4}, "HSE06-D3(BJ) against r²SCAN+rVV10": {"on_each_member's_sign": {"agree": 2, "disagree": 0}, "on_each_pair's_order": {"agree": 0, "disagree": 0, "too_close_to_tell": 1}, "mean_difference": 0.025, "mean_absolute_difference_as_percent_of_the_mean_size": 6.5, "mean_absolute_difference_in_changes_between_members_as_percent_of_their_mean_size": null}}}, {"quantity": "the energy of the fastest reaction's top on the full layer, from the reactants, in eV", "methods_and_checks": ["Plane-wave PAW DFT on slabs in the DFT code. Learned potentials proposed the structures, r²SCAN+rVV10 converged them, and any other method is a single point on those. Energies have no zero-point terms. Each member has the fastest of its searched reactions, by transition-state theory at 250 °C and 10 Pa, so the sort can change along the series. A product can fall back until its by-product leaves, or until a further step uses it up, which is assumed to take a second. An H atom that splits off an arriving molecule on a metal is assumed not to return. The layer is one packing in a small periodic cell, on an ideal slab, and a missing molecule repeats in every cell. A real layer has a range of gaps, and boundaries and dirt, and can spread aside to make room. A co-reactant can also change it, as by hydrolysing a silane's remaining ligands. So these numbers don't say whether a real film grows. No barrier in a layer has been checked against a measurement. Forty cases on layers were searched again, from another seed and with twice the effort. In r²SCAN+rVV10, 76 bound states moved by 0.06 eV on average (5% of the binding), and three were lower by 0.2 to 0.9 eV. 126 reactions' tops moved by 0.15 eV (13% of their mean distance from the gas's level): 12 were lower by 0.2 to 1.3 eV, and 14 higher by 0.2 to 1.0. So the fastest rate at 250 °C moved over a hundredfold on 17 of 75 faces. Both searches share their potentials and their rules for sites, and can miss the same path. These are calculated steps on ideal slabs, and no forecast of whether or where a film grows, even where the methods agree. A rule that we built on such steps called 22 of 50 published cases of selective deposition rightly (44%), where always saying “no selectivity” gets 25."], "members": [{"member": "amorphous HfO₂ with 6.7 OH per nm²", "note": "O–H* + Hf(NO₃)₄ → O–Hf(NO₃)₃* + HNO₃. Its top is a constrained structure, and no saddle.", "r²SCAN+rVV10": 0.2, "rev-vdW-DF2": 0.68, "optB88-vdW": 0.17, "HSE06-D3(BJ)": 0.51}, {"member": "amorphous SiO₂ with 4.1 OH per nm²", "note": "O–[C₃H₉Si]* + Hf(NO₃)₄ → O–Hf(NO₃)₃* + [C₃H₉Si]NO₃, where the inhibitor's group is in square brackets.", "r²SCAN+rVV10": 1.14, "rev-vdW-DF2": 1.52, "optB88-vdW": 1.02, "HSE06-D3(BJ)": 1.67, "ωB97M-V": 0.97}, {"member": "bare W(110)", "note": "Hf(NO₃)₄ → HfN₄O₁₂*, with its ring open, where the product has changes beyond this equation (1 more N–O bond parted). It's taken to have no barrier, which DFT didn't test. Somewhere on its path inhibitors have moved across the face, with no barrier calculated for that. Somewhere on its path other bonds changed too, or an inhibitor was pushed up."}], "agreement": {"margin": 0.1, "all methods": {"on_each_member's_sign": {"agree": 2, "disagree": 0}, "on_each_pair's_order": {"agree": 1, "disagree": 0}}, "rev-vdW-DF2 against r²SCAN+rVV10": {"on_each_member's_sign": {"agree": 2, "disagree": 0}, "on_each_pair's_order": {"agree": 1, "disagree": 0}, "mean_difference": 0.43, "mean_absolute_difference_as_percent_of_the_mean_size": 64.2, "mean_absolute_difference_in_changes_between_members_as_percent_of_their_mean_size": 10.6}, "optB88-vdW against r²SCAN+rVV10": {"on_each_member's_sign": {"agree": 2, "disagree": 0}, "on_each_pair's_order": {"agree": 1, "disagree": 0}, "mean_difference": -0.075, "mean_absolute_difference_as_percent_of_the_mean_size": 11.2, "mean_absolute_difference_in_changes_between_members_as_percent_of_their_mean_size": 9.6}, "HSE06-D3(BJ) against r²SCAN+rVV10": {"on_each_member's_sign": {"agree": 2, "disagree": 0}, "on_each_pair's_order": {"agree": 1, "disagree": 0}, "mean_difference": 0.42, "mean_absolute_difference_as_percent_of_the_mean_size": 62.7, "mean_absolute_difference_in_changes_between_members_as_percent_of_their_mean_size": 23.4}}}, {"quantity": "the whole precursor's adsorption energy on the layer with one molecule missing, in eV", "methods_and_checks": ["Plane-wave PAW DFT on slabs in the DFT code. Learned potentials proposed the structures, r²SCAN+rVV10 converged them, and any other method is a single point on those. Energies have no zero-point terms. Each member has the fastest of its searched reactions, by transition-state theory at 250 °C and 10 Pa, so the sort can change along the series. A product can fall back until its by-product leaves, or until a further step uses it up, which is assumed to take a second. An H atom that splits off an arriving molecule on a metal is assumed not to return. The layer is one packing in a small periodic cell, on an ideal slab, and a missing molecule repeats in every cell. A real layer has a range of gaps, and boundaries and dirt, and can spread aside to make room. A co-reactant can also change it, as by hydrolysing a silane's remaining ligands. So these numbers don't say whether a real film grows. No barrier in a layer has been checked against a measurement. Forty cases on layers were searched again, from another seed and with twice the effort. In r²SCAN+rVV10, 76 bound states moved by 0.06 eV on average (5% of the binding), and three were lower by 0.2 to 0.9 eV. 126 reactions' tops moved by 0.15 eV (13% of their mean distance from the gas's level): 12 were lower by 0.2 to 1.3 eV, and 14 higher by 0.2 to 1.0. So the fastest rate at 250 °C moved over a hundredfold on 17 of 75 faces. Both searches share their potentials and their rules for sites, and can miss the same path. These are calculated steps on ideal slabs, and no forecast of whether or where a film grows, even where the methods agree. A rule that we built on such steps called 22 of 50 published cases of selective deposition rightly (44%), where always saying “no selectivity” gets 25."], "members": [{"member": "amorphous HfO₂ with 6.7 OH per nm²", "r²SCAN+rVV10": -2.27, "rev-vdW-DF2": -1.65, "optB88-vdW": -2.14, "HSE06-D3(BJ)": -2.02, "ωB97M-V": -2.42}, {"member": "amorphous SiO₂ with 4.1 OH per nm²", "r²SCAN+rVV10": -1.04, "rev-vdW-DF2": -0.77, "optB88-vdW": -1.15, "HSE06-D3(BJ)": -0.82, "ωB97M-V": -1.07}, {"member": "bare Ru(0001)", "rev-vdW-DF2": -2.11, "optB88-vdW": -2.53}, {"member": "bare W(110)", "note": "No sound bound state of the whole precursor was found, but a pose reacted as DFT relaxed it."}]}, {"quantity": "the energy of the fastest reaction's top on the layer with one molecule missing, from the reactants, in eV", "methods_and_checks": ["Plane-wave PAW DFT on slabs in the DFT code. Learned potentials proposed the structures, r²SCAN+rVV10 converged them, and any other method is a single point on those. Energies have no zero-point terms. Each member has the fastest of its searched reactions, by transition-state theory at 250 °C and 10 Pa, so the sort can change along the series. A product can fall back until its by-product leaves, or until a further step uses it up, which is assumed to take a second. An H atom that splits off an arriving molecule on a metal is assumed not to return. The layer is one packing in a small periodic cell, on an ideal slab, and a missing molecule repeats in every cell. A real layer has a range of gaps, and boundaries and dirt, and can spread aside to make room. A co-reactant can also change it, as by hydrolysing a silane's remaining ligands. So these numbers don't say whether a real film grows. No barrier in a layer has been checked against a measurement. Forty cases on layers were searched again, from another seed and with twice the effort. In r²SCAN+rVV10, 76 bound states moved by 0.06 eV on average (5% of the binding), and three were lower by 0.2 to 0.9 eV. 126 reactions' tops moved by 0.15 eV (13% of their mean distance from the gas's level): 12 were lower by 0.2 to 1.3 eV, and 14 higher by 0.2 to 1.0. So the fastest rate at 250 °C moved over a hundredfold on 17 of 75 faces. Both searches share their potentials and their rules for sites, and can miss the same path. These are calculated steps on ideal slabs, and no forecast of whether or where a film grows, even where the methods agree. A rule that we built on such steps called 22 of 50 published cases of selective deposition rightly (44%), where always saying “no selectivity” gets 25."], "members": [{"member": "amorphous HfO₂ with 6.7 OH per nm²", "note": "O–H* + Hf(NO₃)₄ → O–Hf(NO₃)₃* + HNO₃. Its top is a constrained structure, and no saddle. The path was still rising at its top, so the true one may be higher, unless that rise was only the springs' strain.", "r²SCAN+rVV10": -0.93, "rev-vdW-DF2": -0.39, "optB88-vdW": -0.84, "HSE06-D3(BJ)": -0.65, "ωB97M-V": -0.89}, {"member": "amorphous SiO₂ with 4.1 OH per nm²", "note": "O–H* + Hf(NO₃)₄ → O–Hf(NO₃)₃* + HNO₃.", "r²SCAN+rVV10": -0.7, "rev-vdW-DF2": -0.41, "optB88-vdW": -0.83, "HSE06-D3(BJ)": -0.46, "ωB97M-V": -0.69}, {"member": "bare Ru(0001)", "note": "Hf(NO₃)₄ → HfN₄O₁₂*, with its ring open, where the product has changes beyond this equation (2 more N–O bonds parted). It's taken to have no barrier, which DFT didn't test. Somewhere on its path other bonds changed too, or an inhibitor was pushed up."}, {"member": "bare W(110)", "note": "Hf(NO₃)₄ → HfN₄O₁₂*, with its ring open, where the product has changes beyond this equation (1 O parted from the Hf and 4 more N–O bonds parted). It's taken to have no barrier, which DFT didn't test. Somewhere on its path other bonds changed too, or an inhibitor was pushed up."}], "agreement": {"margin": 0.1, "all methods": {"on_each_member's_sign": {"agree": 2, "disagree": 0}, "on_each_pair's_order": {"agree": 0, "disagree": 0, "too_close_to_tell": 1}}, "rev-vdW-DF2 against r²SCAN+rVV10": {"on_each_member's_sign": {"agree": 2, "disagree": 0}, "on_each_pair's_order": {"agree": 0, "disagree": 0, "too_close_to_tell": 1}, "mean_difference": 0.415, "mean_absolute_difference_as_percent_of_the_mean_size": 50.9, "mean_absolute_difference_in_changes_between_members_as_percent_of_their_mean_size": 108.7}, "optB88-vdW against r²SCAN+rVV10": {"on_each_member's_sign": {"agree": 2, "disagree": 0}, "on_each_pair's_order": {"agree": 0, "disagree": 0, "too_close_to_tell": 1}, "mean_difference": -0.02, "mean_absolute_difference_as_percent_of_the_mean_size": 13.5, "mean_absolute_difference_in_changes_between_members_as_percent_of_their_mean_size": 95.7}, "HSE06-D3(BJ) against r²SCAN+rVV10": {"on_each_member's_sign": {"agree": 2, "disagree": 0}, "on_each_pair's_order": {"agree": 1, "disagree": 0}, "mean_difference": 0.26, "mean_absolute_difference_as_percent_of_the_mean_size": 31.9, "mean_absolute_difference_in_changes_between_members_as_percent_of_their_mean_size": 17.4}, "ωB97M-V against r²SCAN+rVV10": {"on_each_member's_sign": {"agree": 2, "disagree": 0}, "on_each_pair's_order": {"agree": 1, "disagree": 0}, "mean_difference": 0.025, "mean_absolute_difference_as_percent_of_the_mean_size": 3.1, "mean_absolute_difference_in_changes_between_members_as_percent_of_their_mean_size": 13.0}}}]}